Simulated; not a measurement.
{"material": "amorphous Si₇₃Y₂₇ oxynitride with 25% N", "family": "silicate, aluminate and oxynitride glasses", "design": {"Al": 0, "Mg": 0, "Sr": 0, "La": 0, "Y": 27, "Sc": 0, "Ta": 0, "Ti": 0, "nitrogen": 25}, "nominal_atomic_percent": {"Si": 27.47, "Y": 10.16, "O": 46.78, "N": 15.59}, "method": "One small cell of this glass, which a learned potential quenched from the melt. r²SCAN in the DFT code relaxed the atoms without spin, in a cell whose volume the potential had set, and HSE06 was run on the result. A gap lies between a cell's highest filled and lowest empty levels at Γ, so tail and defect states count. The formation energy is from the elements' crystals and O₂ and N₂ molecules, with no correction. The quench is many orders of magnitude faster than any real melt's, and the glass has no hydrogen or pores, so a deposited film may be denser or lighter. This composition may crystallise, unmix or lose nitrogen when it is really melted.", "check_against_measurements": "None of these values has been checked against measurements.", "atoms_in_the_cell": {"N": 12, "O": 36, "Si": 21, "Y": 8}, "shows_crystalline_order": false, "formation_energy_ev_per_atom": -2.612, "r2scan_gap_ev": 3.468, "hse06_gap_ev": 4.422, "relaxation": {"converged": true, "steps": 9, "energy_change_ev": -0.148, "largest_force_left_ev_per_angstrom": 0.023}, "structure_from_the_learned_potential": {"cubic_cell_side_angstrom": 10.051, "positions_angstrom": {"N": [[0.894, 1.985, 6.0], [8.081, 3.36, 9.453], [8.488, 0.732, 8.864], [8.864, 2.212, 4.422], [9.436, 7.024, 5.399], [1.354, 2.279, 3.033], [4.709, 8.326, 6.332], [8.67, 8.009, 7.977], [5.655, 0.857, 7.33], [7.948, 9.221, 5.619], [3.522, 5.564, 2.521], [3.122, 6.114, 5.246]], "O": [[7.363, 0.325, 3.127], [5.138, 3.991, 8.842], [9.474, 4.066, 7.165], [2.606, 9.155, 1.469], [0.282, 9.042, 0.007], [3.672, 5.968, 9.897], [4.759, 5.981, 7.341], [6.993, 3.348, 6.872], [8.806, 6.179, 0.077], [1.047, 4.259, 4.708], [4.008, 7.983, 3.368], [9.302, 8.674, 3.238], [2.396, 3.682, 0.923], [6.157, 2.518, 3.994], [4.082, 0.698, 2.898], [1.458, 7.291, 3.435], [6.184, 4.576, 1.405], [1.357, 6.214, 0.768], [7.871, 2.591, 1.897], [2.426, 7.298, 7.629], [1.534, 9.924, 4.441], [3.679, 3.468, 5.033], [0.194, 1.748, 0.812], [2.987, 0.475, 6.695], [7.632, 8.483, 10.046], [9.316, 6.243, 2.648], [4.059, 9.41, 8.82], [7.576, 5.728, 7.841], [5.219, 8.811, 1.312], [6.147, 6.574, 9.585], [0.626, 2.499, 8.66], [9.994, 4.186, 1.379], [5.743, 2.064, 0.616], [2.168, 4.111, 7.057], [6.854, 7.701, 3.719], [0.481, 9.424, 6.78]], "Si": [[8.946, 9.19, 9.239], [0.438, 2.677, 4.432], [4.388, 9.755, 7.21], [0.796, 3.181, 7.214], [9.931, 7.193, 3.834], [4.013, 9.278, 2.308], [2.492, 4.515, 5.452], [1.524, 0.377, 5.944], [3.632, 7.045, 6.627], [9.846, 5.763, 1.209], [7.781, 6.932, 9.09], [0.998, 3.0, 1.582], [2.748, 5.301, 1.063], [7.562, 1.988, 3.382], [2.976, 6.727, 3.65], [4.982, 5.568, 8.929], [6.88, 3.247, 0.754], [7.809, 9.04, 3.918], [7.994, 4.137, 7.887], [9.312, 2.075, 9.498], [9.309, 8.366, 6.398]], "Y": [[6.681, 7.256, 5.984], [5.998, 0.149, 9.72], [0.868, 0.037, 2.413], [4.301, 2.803, 2.932], [4.828, 2.905, 6.974], [2.255, 8.247, 9.503], [7.814, 1.275, 6.508], [5.771, 6.695, 1.955]]}}, "structure_relaxed_by_dft": {"cubic_cell_side_angstrom": 10.051, "positions_angstrom": {"N": [[0.891, 1.976, 6.003], [8.086, 3.347, 9.449], [8.472, 0.722, 8.9], [8.849, 2.192, 4.439], [9.49, 7.014, 5.386], [1.354, 2.272, 3.052], [4.728, 8.306, 6.363], [8.617, 8.017, 7.936], [5.664, 0.847, 7.34], [7.975, 9.222, 5.596], [3.547, 5.638, 2.495], [3.068, 6.138, 5.243]], "O": [[7.327, 0.347, 3.136], [5.224, 3.978, 8.844], [9.459, 4.017, 7.16], [2.601, 9.159, 1.492], [0.275, 9.014, 10.019], [3.696, 5.92, 9.886], [4.7, 5.915, 7.328], [7.007, 3.346, 6.845], [8.834, 6.15, 0.023], [1.024, 4.251, 4.7], [4.0, 8.032, 3.43], [9.291, 8.697, 3.229], [2.406, 3.683, 0.974], [6.156, 2.552, 3.992], [4.1, 0.706, 2.893], [1.45, 7.298, 3.383], [6.245, 4.615, 1.395], [1.363, 6.199, 0.762], [7.863, 2.6, 1.902], [2.423, 7.33, 7.629], [1.555, 9.888, 4.462], [3.66, 3.495, 5.041], [0.185, 1.753, 0.832], [2.989, 0.452, 6.7], [7.652, 8.441, 0.005], [9.303, 6.269, 2.62], [4.064, 9.406, 8.825], [7.564, 5.71, 7.836], [5.195, 8.804, 1.323], [6.125, 6.601, 9.535], [0.644, 2.463, 8.659], [9.991, 4.19, 1.405], [5.724, 2.088, 0.666], [2.141, 4.128, 7.057], [6.845, 7.713, 3.717], [0.468, 9.438, 6.794]], "Si": [[8.93, 9.176, 9.229], [0.418, 2.666, 4.444], [4.396, 9.753, 7.217], [0.797, 3.169, 7.218], [9.928, 7.209, 3.811], [4.002, 9.285, 2.329], [2.456, 4.523, 5.45], [1.528, 0.372, 5.954], [3.622, 7.035, 6.632], [9.85, 5.763, 1.195], [7.78, 6.924, 9.072], [0.989, 2.997, 1.609], [2.755, 5.304, 1.057], [7.559, 2.007, 3.384], [2.968, 6.768, 3.649], [4.991, 5.537, 8.904], [6.881, 3.254, 0.75], [7.8, 9.059, 3.896], [7.99, 4.125, 7.882], [9.32, 2.068, 9.506], [9.343, 8.35, 6.37]], "Y": [[6.715, 7.302, 5.997], [5.981, 0.175, 9.741], [0.88, 0.038, 2.458], [4.309, 2.791, 2.943], [4.873, 2.912, 6.942], [2.26, 8.236, 9.515], [7.847, 1.251, 6.531], [5.752, 6.709, 1.928]]}}, "run_times": ["a learned potential's quench at 7 K/ps in LAMMPS, 4 melts to a run, 4 runs (399 to 401 atoms): 4,854 to 5,860 s each on 4 vCPUs (AMD EPYC).", "a learned potential's quench of 6 small cells in LAMMPS (77 atoms): 257 s on 4 vCPUs (AMD EPYC).", "r²SCAN relaxation, 6 runs (77 to 80 atoms): 27 to 76 s each on 16 vCPUs (AMD EPYC).", "r²SCAN single point, 6 runs (77 to 80 atoms): 6 to 10 s each on 16 vCPUs (AMD EPYC).", "HSE06 single point, 6 runs (77 to 80 atoms): 12 to 27 s each on 16 vCPUs (AMD EPYC, Intel Xeon)."]}